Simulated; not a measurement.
{"formula": "LiPd(IO3)4", "space_group": "P-1", "property": "orbital make-up of the electronic states", "method": {"name": "r²SCAN+rVV10, with Löwdin's projections of the states", "program": "our DFT code", "known_error": "In our tests on 61 crystals, our DFT code and VASP agreed within 0.05 eV on a centre and 1 point on a share nine times in ten, but another choice of orbitals often changes a share by 10 to 60% of itself, and typically moves a centre by 0.1 eV, or by 0.3 for an early metal's d and 0.7 for a metal's p."}, "notes": ["Our DFT code projects the states on free atoms' orbitals, made orthogonal by Löwdin's method, and our own script averages over energy, so counts and shares are approximate.", "A shell's centre is the mean energy of the middle 80% of its filled states, over all its element's atoms, and its marks are the means around their 10% and 90% points. Its count includes its share of the bonds, so a formally empty shell has one too.", "What a shell has below the lowest energy that is counted, as in the 2s bands of N, O and F, is left out, so its count can be short.", "Energies are from the valence-band top, and states are counted down to −12 eV. A shell may have gaps between its marks, so its centre is a mean and needn't be a level. Weight in a distant band can pull a mark far out, and the centre too.", "The shares of the highest filled and the lowest empty state are means over any states that are degenerate with them. Those within 0.3 eV can differ, since a flatter band nearby can outweigh that state.", "The rest of the states lies in shells that aren't named, such as most elements' outer s, or in no orbital, as between the atoms. Most metals' empty p shells aren't projected on, so their neighbours' counts and shares take in part of that weight.", "These states are calculated without spin–orbit coupling, which would split I 5p.", "The remaining notes are on the crystal's structure and ground state.", "Without a U, the gap in r²SCAN+rVV10 of a compound with moments on an open d shell can be several times too narrow.", "r²SCAN+rVV10 can choose the wrong magnetic order, or give one to a crystal that really has none."], "caution": "The crystal's structure or ground state is in some doubt; see the notes after the results.", "values": {"filled_shells": {"Pd 4d": {"electrons_per_atom": 8.1, "centre_eV": -3.09, "lower_mark_eV": -6.3, "upper_mark_eV": -0.8}, "I 5p": {"electrons_per_atom": 2.2, "centre_eV": -5.81, "lower_mark_eV": -7.5, "upper_mark_eV": -2.4}, "O 2p": {"electrons_per_atom": 4.9, "centre_eV": -3.23, "lower_mark_eV": -6.6, "upper_mark_eV": -1.3}}, "shares_within_0.3_eV_of_the_valence_band_top_percent": {"O 2p": 50, "Pd 4d": 38, "I 5p": 4, "the rest": 8}, "shares_within_0.3_eV_of_the_conduction_band_bottom_percent": {"Pd 4d": 47, "O 2p": 35, "I 5p": 7, "the rest": 10}, "shares_of_the_highest_filled_state_percent": {"O 2p": 50, "Pd 4d": 38, "I 5p": 4, "the rest": 8}, "shares_of_the_lowest_empty_state_percent": {"Pd 4d": 46, "O 2p": 34, "I 5p": 9, "the rest": 11}}, "structure": {"cell": {"a": 4.873, "b": 6.223, "c": 8.301, "alpha": 89.89, "beta": 89.63, "gamma": 90.73}, "sites": [["Li", "1a", 0, 0, 0], ["Pd", "1c", 0, 0.5, 0], ["I", "2i", 0.0207, 0.7513, 0.6562], ["I", "2i", 0.477, 0.7571, 0.2628], ["O", "2i", 0.1477, 0.7483, 0.8693], ["O", "2i", 0.2412, -0.0215, 0.5979], ["O", "2i", 0.2461, 0.5426, 0.5849], ["O", "2i", 0.2682, 0.2447, 0.8969], ["O", "2i", 0.2599, 0.5244, 0.1877], ["O", "2i", 0.263, 0.969, 0.1885]], "relaxed_in": "r²SCAN+rVV10", "starting_structure": "a guess, made by putting other elements into another crystal's structure, and relaxing or resizing it with learned potentials"}, "ground_state": {"method": "r²SCAN+rVV10", "program": "our DFT code", "energy_above_hull_meV_per_atom": 2, "magnetic_order": "antiferromagnetic"}, "notes_on_the_results": {"notes": ["The remaining notes are on the crystal's structure and ground state.", "The crystal's relaxation moved far from the starting structure."]}, "run_times": {"this_property": ["Our DFT code, r²SCAN+rVV10 single point with density of states (36 atoms, 48 k-points, 392-point k-mesh for the density of states, spin-polarised): 5.5 min on 16 vCPUs (AMD EPYC)."]}}